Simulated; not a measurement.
{"material": "Fd-3m ZnFe₂O₄(100) on Fd-3m MgAl₂O₄(100)", "family": "junctions of semiconductors and insulators", "design": {"substrate": "MgAl2O4", "film": "ZnFe2O4", "fit": 1}, "method": "One abrupt interface between two stoichiometric slabs in vacuum, at 0 K, with the film strained to the substrate. Indices are on the axes of each space group's standard setting. Each crystal was relaxed beforehand in r²SCAN+rVV10 in VASP. The learned potential PET-MAD ranked its faces and endings, and with D3 chose the arrangement, and but for magnetic metals and some other magnets set the film's thinning and inner displacements and each slab's far face, which DFT holds as they are. r²SCAN+rVV10 in our DFT code (PAW, 480 eV, dipole correction) relaxed up to 6 Å on each side of the interface, and the same atoms of each slab alone, for up to three pairs of endings. The values are those of the pair with the highest work of separation less the cost of its two cuts, which is the potential's less what the bare slabs gain in DFT. That pair's bare substrate is then looked up in a table, made once beforehand, of the slabs that this library's calculations relaxed for the same cut of that face. The lowest in the same cell and on the same k-mesh is taken, unless one on another mesh, or in a smaller cell that tiles this one, is clearly lower. Any with more paired anions is passed over. The table's slab is run as it stands, in this cell and on this k-mesh, and here it's 0.81 J/m² lower than the search's own. So the work of separation, the substrate's bare levels and the dipole are that slab's. The bare film is the search's own, and may not be its lowest. The field that carries the joined cell's band edges to the interface is still fitted with the search's own slab. Band edges are those of the unstrained bulk crystals in HSE06, plus any spin–orbit shift, lined up by the atoms' potentials in each slab's middle, and followed to the interface along any field there.", "check_against_measurements": {"summary": "The valence offsets were compared with published measurements on 103 pairs, whatever face was measured, and the conduction offsets on 40, many of them derived from measured gaps. They were 0.91 and 0.93 eV off (root mean square). Half of the valence offsets were within 0.38 eV, but 19 missed by over 1 eV, and the worst by 3.9 eV. Sorted afterwards, those with a face that is said to be made neutral by a partly filled plane, or with a warning of a field, did no better than predicting no change, and those with a gap of over 6 eV were about 1.2 eV off. The work and the dipole are unchecked. About a fifth of the library was added after this comparison: most of its magnets, ordered alloys and semimetals, every crystal of over 24 atoms, and those with Pr, Nd or a noble gas.", "properties": {"valence offset": {"bar": "missed, with a mean error in a change of 0.92 eV, against a bar of 0.35 and 1.76 for predicting no change", "least_change_taken_as_resolved": "0.95 eV"}, "conduction offset": {"bar": "missed, with a mean error in a change of 0.70 eV, against a bar of 0.35 and 1.42 for predicting no change", "least_change_taken_as_resolved": "0.95 eV"}}}, "known_limit": "Our DFT code often warns that a k-mesh, which is shifted off Γ, lacks the crystal's symmetry. For 107 bulk crystals with that warning, the HSE06 gaps were within 0.1 eV of VASP's. Its effect on the slabs is untested.", "warnings": ["HSE06 can miss a magnet's gap by over 1 eV. It makes those of iron(III)'s and chromium(III)'s oxides too wide, and those of manganese(II)'s compounds too narrow.", "Nothing tests how far the two crystals would react in time, or whether this interface could be grown. Other faces, endings or oxygen contents can give very different values."], "caution": "Some of these results are doubtful; see the notes after them.", "substrate": {"formula": "MgAl2O4", "space_group": "Fd-3m", "lattice_lengths_A": [8.062, 8.062, 8.062], "face": "(100)", "cells_in_the_ending": 1, "outer_planes_before_relaxing": "AlO₂, Mg at 1.1 Å, Al₂O₄ at 2.1 Å (the cut goes through a plane of Al₂O₄, and leaves it partly filled, with AlO₂)", "on_the_relaxed_bare_face": "each element's outermost atom lies at a depth of 0.0 Å for O, 1.0 Å for Al and 1.2 Å for Mg", "hse06_gap_eV": 7.27, "r2scan_rvv10_gap_without_spin_orbit_coupling_eV": 6.22, "spin_orbit_coupling_included": false, "bare_ionisation_energy_eV": 8.99, "bare_electron_affinity_eV": 1.72}, "film": {"formula": "ZnFe2O4", "space_group": "Fd-3m", "lattice_lengths_A": [8.375, 8.375, 8.446], "face": "(100)", "cells_in_the_ending": 1, "outer_planes_before_relaxing": "FeO₂, Zn at 1.1 Å, Fe₂O₄ at 2.2 Å (the cut goes through a plane of Fe₂O₄, and leaves it partly filled, with FeO₂)", "on_the_relaxed_bare_face": "each element's outermost atom lies at a depth of 0.0 Å for O, 0.5 Å for Fe and 1.5 Å for Zn", "space_group_note": "The group is that without the spins. The cell was relaxed in a magnetic order of lower symmetry.", "note": "The lattice lengths are the unstrained crystal's, and the bare levels the strained film's.", "hse06_gap_eV": 2.89, "r2scan_rvv10_gap_without_spin_orbit_coupling_eV": 0.92, "spin_orbit_coupling_included": false, "bare_ionisation_energy_eV": 7.86, "bare_electron_affinity_eV": 4.97}, "fit": "1 cell of ZnFe₂O₄(100) on 1 of MgAl₂O₄(100), with [011] along [011], in 32.5 Å² and 140 atoms; the film is strained by −3.7% and −4.5% in the plane and +5.1% along its normal", "values": {"valence_offset_eV": null, "conduction_offset_eV": null, "work_of_separation_J_per_m2": null, "shortest_distance_across_A": null, "interface_dipole_eV": null, "alignment": null}, "standard_errors": {}, "definitions": {"valence_offset_eV": "The film's valence edge less the substrate's.", "conduction_offset_eV": "The film's conduction edge less the substrate's.", "work_of_separation_J_per_m2": "The energy to part the interface into two relaxed slabs, with the film still strained.", "shortest_distance_across_A": "The shortest distance between an atom of the substrate and one of the film.", "interface_dipole_eV": "How far joining raises the film's levels against the substrate's, from where a common vacuum level puts them."}, "search": ["MgAl₂O₄ ends, before relaxing and in one cell of its face, in AlO₂, Mg at 1.1 Å, Al₂O₄ at 2.1 Å (the cut goes through a plane of Al₂O₄, and leaves it partly filled, with AlO₂)", "ZnFe₂O₄ ends, before relaxing and in one cell of its face, in FeO₂, Zn at 1.1 Å, Fe₂O₄ at 2.2 Å (the cut goes through a plane of Fe₂O₄, and leaves it partly filled, with FeO₂)", "the potential has no spin, and was given Ga in place of Fe"], "other_endings": null, "bonding": null, "magnetism": ["bulk ZnFe₂O₄ is antiferromagnetic, with 4.1 µB on Fe, which came lowest from 2 collinear starts in VASP's r²SCAN before it was relaxed, by 27 meV for each magnetic atom; longer and non-collinear orders weren't tried, and the real crystal's may differ", "in our DFT code's spheres, which differ from VASP's, its magnetic atoms nearest the interface have 3.9 µB on Fe, against 3.4 µB on Fe at the bare face; inside the slab they have 3.8 µB on Fe", "ZnFe₂O₄'s cells are counted as magnetic ones, and its slab's moments needn't cancel", "ZnFe₂O₄'s edges leave out spin–orbit coupling", "with spins started as in the bulk, the joined cell has 0.0 µB, and its parts 0.0"], "moments_of_the_structures_atoms_bohr_magnetons": [0.0, -0.0, 0.0, -0.0, 0.0, -0.0, -0.0, -0.0, 0.0, 0.0, -0.0, -0.0, -0.0, 0.0, -0.0, 0.0, 0.0, 0.0, 0.0, -0.0, 0.0, -0.0, 0.0, 0.0, -0.0, -0.0, 0.0, 0.0, -0.0, 0.0, 0.0, 0.0, -0.0, -0.0, -0.0, 0.0, -0.0, -0.0, -0.0, 0.0, -0.0, -0.0, -0.0, -0.0, -0.0, 0.0, -0.0, -0.0, -0.0, 0.0, -0.0, -0.0, -0.0, 0.0, -0.0, -0.0, -0.0, -0.0, -0.1, -0.0, -0.11, -0.0, -0.02, 0.26, 3.31, 0.4, 0.01, -0.04, 0.14, 3.78, -3.59, -0.1, 0.07, 0.0, -0.15, 0.06, 3.76, -3.81, -0.09, 0.1, -0.0, -0.07, 0.08, 3.78, -3.77, -0.07, 0.07, 0.0, -0.1, 0.1, 3.78, -3.78, -0.11, 0.11, -0.0, -0.07, 0.07, 3.78, -3.78, -0.07, 0.07, 0.0, -0.11, 0.11, 3.78, -3.78, -0.11, 0.11, -0.0, -0.07, 0.07, 3.78, -3.78, -0.07, 0.07, -0.0, -0.11, 0.11, 3.78, -3.78, -0.11, 0.1, -0.0, -0.09, 0.09, 3.84, -3.85, -0.1, 0.09, -0.0, -0.1, 0.1, 3.85, -3.87, -0.11, -0.0, -0.01, -0.21, -3.9, -0.11], "structure": {"cell_A": [[5.7, 0.0, 0.0], [0.0, 5.7, 0.0], [0.0, 0.0, 56.0]], "symbols": "O Al O Mg O O Al Al O O Mg O O Al Al O O Mg O O Al Al O O Mg O O Al Al O O Mg O O Al Al O O Mg O O Al Al O O Mg O O Al Al O O Mg O O Al Al O O Mg O Al O O Fe O Zn O O Fe Fe O O Zn O O Fe Fe O O Zn O O Fe Fe O O Zn O O Fe Fe O O Zn O O Fe Fe O O Zn O O Fe Fe O O Zn O O Fe Fe O O Zn O O Fe Fe O O Zn O O Fe Fe O O Zn O O Fe Fe O O Zn O Fe O", "substrate_atoms": 63, "positions_from_the_learned_potential_A": [[1.28, 3.2, 6.59], [5.66, 3.94, 7.22], [4.09, 4.57, 7.13], [2.75, 3.1, 7.76], [5.61, 1.12, 8.83], [0.09, 4.37, 8.96], [4.18, 5.61, 8.87], [1.35, 0.05, 9.19], [2.71, 4.44, 9.21], [2.79, 1.27, 8.94], [0.01, 2.7, 10.0], [1.56, 0.08, 11.0], [4.09, 0.01, 10.88], [2.87, 1.45, 11.02], [2.83, 4.28, 11.04], [4.12, 2.85, 11.12], [1.57, 2.84, 11.15], [5.64, 5.7, 12.05], [2.85, 4.12, 12.94], [2.85, 1.58, 12.94], [1.43, 2.85, 13.05], [4.28, 2.85, 13.05], [0.0, 1.58, 13.15], [5.7, 4.12, 13.15], [2.85, -0.0, 14.05], [4.43, 2.85, 14.95], [1.27, 2.85, 14.95], [-0.0, 4.28, 15.06], [-0.0, 1.43, 15.06], [1.27, -0.0, 15.17], [4.43, -0.0, 15.17], [2.85, 2.85, 16.07], [5.7, 1.27, 16.97], [5.7, 4.43, 16.97], [4.28, -0.0, 17.08], [1.43, -0.0, 17.08], [2.85, 4.43, 17.18], [2.85, 1.27, 17.18], [5.7, 2.85, 18.08], [1.58, -0.0, 18.98], [4.12, -0.0, 18.98], [2.85, 1.43, 19.09], [2.85, 4.28, 19.09], [4.12, 2.85, 19.2], [1.58, 2.85, 19.2], [5.7, 5.7, 20.11], [2.85, 4.12, 20.99], [2.85, 1.58, 20.99], [1.43, 2.85, 21.11], [4.28, 2.85, 21.11], [0.0, 1.58, 21.21], [0.0, 4.12, 21.21], [2.84, 0.0, 22.12], [4.42, 2.85, 23.01], [1.28, 2.85, 23.0], [0.01, 4.27, 23.12], [0.01, 1.43, 23.12], [1.27, 0.0, 23.25], [4.45, 0.0, 23.19], [2.84, 2.85, 24.14], [0.02, 4.39, 25.03], [1.4, 0.0, 25.17], [2.79, 1.29, 25.28], [1.24, 5.42, 49.41], [5.56, 4.51, 48.94], [4.15, 3.47, 49.0], [2.31, 5.66, 47.92], [5.59, 1.61, 47.04], [5.68, 4.24, 46.99], [4.15, 2.86, 47.19], [1.25, 2.83, 46.67], [2.71, 4.15, 46.74], [2.72, 1.54, 46.89], [5.64, 0.11, 45.82], [1.48, 2.83, 44.78], [4.11, 2.85, 44.9], [2.85, 1.43, 44.72], [2.82, 4.27, 44.74], [4.14, 5.7, 44.6], [1.5, 0.02, 44.62], [5.58, 2.85, 43.65], [2.74, 4.38, 42.69], [2.88, 1.33, 42.69], [1.39, 0.0, 42.58], [4.24, 0.0, 42.58], [0.03, 1.32, 42.47], [5.59, 4.38, 42.47], [2.81, 2.85, 41.48], [4.34, 0.07, 40.49], [1.28, 5.63, 40.49], [5.66, 4.28, 40.38], [5.66, 1.43, 40.38], [1.28, 2.78, 40.27], [4.34, 2.92, 40.27], [2.81, 0.0, 39.28], [5.59, 1.53, 38.29], [0.03, 4.18, 38.29], [4.24, 2.85, 38.18], [1.39, 2.85, 38.18], [2.88, 4.18, 38.07], [2.74, 1.53, 38.07], [5.66, 0.0, 37.08], [1.49, 2.92, 36.09], [4.13, 2.78, 36.09], [2.81, 1.43, 35.98], [2.81, 4.28, 35.98], [4.13, 5.63, 35.87], [1.49, 0.07, 35.86], [5.66, 2.85, 34.88], [2.74, 4.38, 33.89], [2.88, 1.33, 33.89], [1.39, 0.0, 33.78], [4.24, 0.0, 33.78], [0.03, 1.32, 33.66], [5.59, 4.38, 33.66], [2.81, 2.85, 32.68], [4.34, 0.07, 31.69], [1.28, 5.63, 31.69], [5.66, 4.28, 31.58], [5.66, 1.43, 31.58], [1.28, 2.78, 31.46], [4.34, 2.92, 31.46], [2.81, 0.0, 30.51], [5.66, 1.53, 29.56], [5.67, 4.17, 29.56], [4.24, 2.86, 29.43], [1.39, 2.85, 29.44], [2.81, 4.18, 29.29], [2.81, 1.52, 29.29], [5.68, 0.0, 28.36], [1.49, 2.85, 27.42], [4.14, 2.85, 27.41], [2.81, 1.42, 27.28], [2.8, 4.28, 27.28], [4.14, 0.0, 27.16], [1.46, 0.0, 27.1], [5.67, 2.85, 26.22], [2.79, 4.42, 25.28], [4.26, 0.0, 25.18], [0.03, 1.31, 25.03]], "relaxed_positions_A": [[1.28, 3.2, 6.59], [5.66, 3.94, 7.22], [4.09, 4.57, 7.13], [2.75, 3.1, 7.76], [5.61, 1.12, 8.83], [0.09, 4.37, 8.96], [4.18, 5.61, 8.87], [1.35, 0.05, 9.19], [2.71, 4.44, 9.21], [2.79, 1.27, 8.94], [0.01, 2.7, 10.0], [1.56, 0.08, 11.0], [4.09, 0.01, 10.88], [2.87, 1.45, 11.02], [2.83, 4.28, 11.04], [4.12, 2.85, 11.12], [1.57, 2.84, 11.15], [5.64, 5.7, 12.05], [2.85, 4.12, 12.94], [2.85, 1.58, 12.94], [1.43, 2.85, 13.05], [4.28, 2.85, 13.05], [0.0, 1.58, 13.15], [5.7, 4.12, 13.15], [2.85, 0.0, 14.05], [4.43, 2.85, 14.95], [1.27, 2.85, 14.95], [0.0, 4.28, 15.06], [0.0, 1.43, 15.06], [1.27, 0.0, 15.17], [4.43, 0.0, 15.17], [2.85, 2.85, 16.07], [5.7, 1.27, 16.97], [5.7, 4.43, 16.97], [4.28, 0.0, 17.08], [1.43, 0.0, 17.08], [2.85, 4.43, 17.18], [2.85, 1.27, 17.18], [5.7, 2.85, 18.08], [1.58, 0.0, 18.98], [4.12, 0.0, 18.98], [2.85, 1.43, 19.09], [2.85, 4.28, 19.09], [4.12, 2.85, 19.2], [1.58, 2.85, 19.2], [5.7, 5.7, 20.1], [2.85, 4.12, 20.99], [2.85, 1.58, 20.99], [1.43, 2.85, 21.09], [4.28, 2.85, 21.1], [0.01, 1.58, 21.2], [0.01, 4.12, 21.2], [2.84, 0.0, 22.11], [4.43, 2.85, 23.01], [1.28, 2.85, 22.99], [0.01, 4.27, 23.1], [0.01, 1.43, 23.1], [1.28, 0.0, 23.24], [4.46, -0.0, 23.16], [2.84, 2.85, 24.13], [0.04, 4.37, 25.01], [1.39, 0.0, 25.16], [2.76, 1.3, 25.28], [1.24, 5.42, 49.51], [5.56, 4.51, 49.04], [4.15, 3.48, 49.1], [2.31, 5.66, 48.02], [5.59, 1.61, 47.14], [5.68, 4.24, 47.09], [4.14, 2.86, 47.29], [1.24, 2.83, 46.77], [2.71, 4.15, 46.84], [2.72, 1.54, 46.99], [5.64, 0.11, 45.92], [1.47, 2.83, 44.88], [4.1, 2.85, 45.0], [2.84, 1.43, 44.82], [2.82, 4.27, 44.84], [4.14, 5.7, 44.7], [1.5, 0.02, 44.72], [5.58, 2.85, 43.75], [2.74, 4.38, 42.79], [2.88, 1.33, 42.79], [1.39, 0.0, 42.68], [4.24, 0.0, 42.68], [0.03, 1.33, 42.57], [5.59, 4.38, 42.57], [2.81, 2.85, 41.58], [4.34, 0.07, 40.59], [1.28, 5.63, 40.59], [5.66, 4.28, 40.48], [5.66, 1.43, 40.48], [1.28, 2.78, 40.37], [4.34, 2.92, 40.37], [2.81, 0.0, 39.38], [5.59, 1.53, 38.39], [0.03, 4.18, 38.39], [4.24, 2.85, 38.28], [1.39, 2.86, 38.28], [2.88, 4.18, 38.17], [2.74, 1.53, 38.17], [5.66, 0.0, 37.18], [1.49, 2.92, 36.19], [4.13, 2.78, 36.19], [2.81, 1.43, 36.08], [2.81, 4.28, 36.08], [4.13, 5.63, 35.97], [1.49, 0.07, 35.97], [5.66, 2.85, 34.98], [2.74, 4.38, 33.99], [2.88, 1.33, 33.99], [1.39, 0.0, 33.88], [4.24, 0.0, 33.88], [0.03, 1.33, 33.77], [5.59, 4.38, 33.76], [2.81, 2.85, 32.78], [4.34, 0.07, 31.79], [1.28, 5.63, 31.79], [5.66, 4.28, 31.68], [5.66, 1.43, 31.68], [1.28, 2.78, 31.56], [4.34, 2.92, 31.56], [2.81, 0.0, 30.6], [5.66, 1.5, 29.63], [5.67, 4.21, 29.63], [4.24, 2.86, 29.48], [1.39, 2.85, 29.5], [2.8, 4.22, 29.34], [2.82, 1.49, 29.34], [5.69, 0.0, 28.39], [1.45, 2.85, 27.47], [4.16, 2.85, 27.43], [2.8, 1.42, 27.3], [2.79, 4.29, 27.31], [4.17, -0.0, 27.19], [1.42, 0.01, 27.09], [5.68, 2.85, 26.22], [2.76, 4.4, 25.27], [4.26, -0.0, 25.18], [0.04, 1.33, 25.02]], "largest_force_eV_per_A": 0.05}, "notes_on_the_results": {"warnings": ["MgAl₂O₄'s bare levels, and so the dipole, are those of its partly filled plane, and may be far from a real surface's. So may the line-up, where the crystals hardly bond.", "ZnFe₂O₄'s bare levels, and so the dipole, are those of its partly filled plane, and may be far from a real surface's. So may the line-up, where the crystals hardly bond.", "Alone, the slab of MgAl₂O₄ has rearranged, moving an atom of O by 2.8 Å. Its bare levels are that slab's, and the work is measured against it.", "The method joins the film to the table's slab again only where under 0.5 J/m² of work is left, so this joined cell is the search's own, and may not be the lowest. A lower one would have a higher work, and could have another line-up and dipole.", "The comparison with measurements had each search's own bare slabs and joined cell, so it doesn't test a work that is found this way."], "why_null": "Values of valence_offset_eV, conduction_offset_eV, work_of_separation_J_per_m2, shortest_distance_across_A, interface_dipole_eV, alignment, other_endings and bonding that aren't known to be sound are left out."}, "run_times": ["structure search with the learned potential PET-MAD and D3 (140 atoms): 860 s on 16 vCPUs (AMD EPYC).", "r²SCAN+rVV10 potentials and edges of a bulk crystal in our DFT code, 2 runs (14 atoms): 4 to 14 s each on 16 vCPUs (AMD EPYC).", "HSE06 band edges of a bulk crystal in our DFT code, 2 runs (14 atoms): 11 to 39 s each on 16 vCPUs (Intel Xeon).", "r²SCAN+rVV10 relaxation of a slab in our DFT code, 5 runs (63 to 140 atoms): 74 to 1,121 s each on 16 vCPUs (AMD EPYC, Intel Xeon).", "r²SCAN+rVV10 single point of a slab in our DFT code, 5 runs (63 to 140 atoms): 27 to 274 s each on 16 vCPUs (AMD EPYC, Intel Xeon).", "r²SCAN+rVV10 single point of the table's slab in our DFT code (63 atoms): 21 s on 16 vCPUs (AMD EPYC).", "HSE06 band edges of MgAl₂O₄, at listed points and over the zone, in our DFT code (14 atoms): 17 s on 16 vCPUs (AMD EPYC).", "HSE06 band edges of ZnFe₂O₄, at listed points and over the zone, in our DFT code (14 atoms): 28 s on 16 vCPUs (Intel Xeon)."]}